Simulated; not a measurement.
{"material": "Fm-3m NaI(110) on P4₃2₁2 Cu₂S(100)", "family": "junctions of semiconductors and insulators", "design": {"substrate": "Cu2S", "film": "NaI", "fit": 1}, "method": "One abrupt interface between two stoichiometric slabs in vacuum, at 0 K, with the film strained to the substrate. Indices are on the axes of each space group's standard setting. Each crystal was relaxed beforehand in r²SCAN+rVV10 in VASP. The learned potential PET-MAD ranked its faces and endings, and with D3 chose the arrangement, and but for magnetic metals and some other magnets set the film's thinning and inner displacements and each slab's far face, which DFT holds as they are. r²SCAN+rVV10 in our DFT code (PAW, 480 eV, dipole correction) relaxed up to 6 Å on each side of the interface, and the same atoms of each slab alone, for up to three pairs of endings. The values are those of the pair with the highest work of separation less the cost of its two cuts, which is the potential's less what the bare slabs gain in DFT. Band edges are those of the unstrained bulk crystals in HSE06, plus any spin–orbit shift from r²SCAN in VASP, lined up by the atoms' potentials in each slab's middle, and followed to the interface along any field there.", "check_against_measurements": {"summary": "The valence offsets were compared with published measurements on 103 pairs, whatever face was measured, and the conduction offsets on 40, many of them derived from measured gaps. They were 0.91 and 0.93 eV off (root mean square). Half of the valence offsets were within 0.38 eV, but 19 missed by over 1 eV, and the worst by 3.9 eV. Sorted afterwards, those with a face that is said to be made neutral by a partly filled plane, or with a warning of a field, did no better than predicting no change, and those with a gap of over 6 eV were about 1.2 eV off. The work and the dipole are unchecked. About a fifth of the library was added after this comparison: most of its magnets, ordered alloys and semimetals, every crystal of over 24 atoms, and those with Pr, Nd or a noble gas.", "properties": {"valence offset": {"bar": "missed, with a mean error in a change of 0.92 eV, against a bar of 0.35 and 1.76 for predicting no change", "least_change_taken_as_resolved": "0.95 eV"}, "conduction offset": {"bar": "missed, with a mean error in a change of 0.70 eV, against a bar of 0.35 and 1.42 for predicting no change", "least_change_taken_as_resolved": "0.95 eV"}}}, "known_limit": "Our DFT code often warns that a k-mesh, which is shifted off Γ, lacks the crystal's symmetry. For 107 bulk crystals with that warning, the HSE06 gaps were within 0.1 eV of VASP's. Its effect on the slabs is untested.", "warnings": ["Nothing tests how far the two crystals would react in time, or whether this interface could be grown. Other faces, endings or oxygen contents can give very different values."], "caution": "Some of these results are doubtful; see the notes after them.", "substrate": {"formula": "Cu2S", "space_group": "P4_32_12", "lattice_lengths_A": [3.968, 3.968, 11.116], "face": "(100)", "cells_in_the_ending": 1, "outer_planes_before_relaxing": "Cu, CuS at 0.7 Å, Cu at 2.0 Å, Cu₂S₂ at 2.6 Å (the cut goes through a plane of Cu₂S₂, and leaves it partly filled, with CuS)", "on_the_relaxed_bare_face": "each element's outermost atom lies at a depth of 0.0 Å for S and 0.8 Å for Cu", "hse06_gap_eV": 1.32, "r2scan_rvv10_gap_without_spin_orbit_coupling_eV": 0.51, "spin_orbit_coupling_included": true, "bare_ionisation_energy_eV": 5.67, "bare_electron_affinity_eV": 4.35}, "film": {"formula": "NaI", "space_group": "Fm-3m", "lattice_lengths_A": [6.381, 6.381, 6.381], "face": "(110)", "cells_in_the_ending": 1, "outer_planes_before_relaxing": "NaI, NaI at 2.3 Å", "on_the_relaxed_bare_face": "each element's outermost atom lies at a depth of 0.0 Å for I and 0.3 Å for Na", "note": "The lattice lengths are the unstrained crystal's, and the bare levels the strained film's.", "hse06_gap_eV": 4.47, "r2scan_rvv10_gap_without_spin_orbit_coupling_eV": 4.49, "spin_orbit_coupling_included": true, "bare_ionisation_energy_eV": 6.17, "bare_electron_affinity_eV": 1.71}, "fit": "3 cells of NaI(110) on 2 of Cu₂S(100), with [1-1-2] along [010], in 88.2 Å² and 192 atoms; the film is strained by +1.6% and +0.6% in the plane and −0.6% along its normal", "values": {"valence_offset_eV": -1.18, "conduction_offset_eV": 1.97, "work_of_separation_J_per_m2": 0.3, "shortest_distance_across_A": 2.64, "interface_dipole_eV": -0.67, "alignment": "straddling (type I), with the lower conduction edge in Cu₂S and the higher valence edge in Cu₂S"}, "standard_errors": {}, "definitions": {"valence_offset_eV": "The film's valence edge less the substrate's.", "conduction_offset_eV": "The film's conduction edge less the substrate's.", "work_of_separation_J_per_m2": "The energy to part the interface into two relaxed slabs, with the film still strained.", "shortest_distance_across_A": "The shortest distance between an atom of the substrate and one of the film.", "interface_dipole_eV": "How far joining raises the film's levels against the substrate's, from where a common vacuum level puts them."}, "search": ["the learned potential PET-MAD, with D3's dispersion, relaxed 32 placings, and has a work of separation of 0.34 J/m² for this one", "Cu₂S ends, before relaxing and in one cell of its face, in Cu, CuS at 0.7 Å, Cu at 2.0 Å, Cu₂S₂ at 2.6 Å (the cut goes through a plane of Cu₂S₂, and leaves it partly filled, with CuS)", "NaI ends, before relaxing and in one cell of its face, in NaI, NaI at 2.3 Å"], "other_endings": [], "bonding": "shortest distance across 2.64 Å (I–Cu, the film's atom first); contacts within 1.17 times their covalent radii and 0.7 Å of both atoms' shortest: I–Cu 2.3 per nm² at 2.64 Å, Na–S 1.1 per nm² at 2.65 Å", "structure": {"cell_A": [[7.937, 0.0, 0.0], [0.0, 11.116, 0.0], [0.0, 0.0, 56.0]], "symbols": "Cu Cu S Cu S Cu Cu S Cu Cu S Cu Cu S Cu Cu S Cu Cu S Cu Cu S Cu Cu S Cu Cu S Cu Cu S Cu Cu S Cu Cu S Cu Cu S Cu Cu S Cu Cu S Cu Cu S Cu Cu S Cu Cu S Cu Cu S Cu Cu S Cu Cu S Cu Cu S Cu S Cu Cu Cu Cu S Cu S Cu Cu S Cu Cu S Cu Cu S Cu Cu S Cu Cu S Cu Cu S Cu Cu S Cu Cu S Cu Cu S Cu Cu S Cu Cu S Cu Cu S Cu Cu S Cu Cu S Cu Cu S Cu Cu S Cu Cu S Cu Cu S Cu Cu S Cu Cu S Cu Cu S Cu S Cu Cu Na I Na I Na I Na I Na I Na I Na I Na I Na I Na I Na I Na I Na I Na I Na I Na I Na I Na I Na I Na I Na I Na I Na I Na I", "substrate_atoms": 144, "positions_from_the_learned_potential_A": [[1.09, 4.65, 7.92], [2.47, 6.88, 8.24], [3.11, 5.2, 7.1], [3.04, 4.66, 9.38], [1.76, 8.56, 9.39], [0.51, 6.67, 9.91], [3.61, 1.92, 10.04], [1.67, 2.6, 9.28], [7.72, 9.27, 10.21], [1.05, 4.15, 10.74], [7.84, 0.06, 11.42], [1.54, 1.72, 11.59], [2.3, 7.59, 11.4], [3.49, 5.53, 11.62], [1.88, 10.22, 12.16], [4.0, 3.75, 13.02], [1.97, 8.34, 13.49], [0.65, 6.48, 13.49], [3.32, 0.92, 13.5], [1.99, 2.78, 13.51], [0.01, 9.26, 14.15], [1.99, 4.64, 14.83], [0.01, 0.0, 15.47], [1.33, 1.86, 15.47], [2.64, 7.42, 15.49], [3.96, 5.56, 15.49], [1.98, 10.19, 16.13], [3.96, 3.7, 16.81], [1.97, 8.34, 17.45], [0.65, 6.48, 17.46], [3.32, 0.92, 17.47], [1.99, 2.78, 17.47], [0.01, 9.26, 18.12], [1.99, 4.64, 18.8], [0.01, 0.0, 19.44], [1.33, 1.86, 19.44], [2.64, 7.42, 19.45], [3.96, 5.56, 19.46], [1.98, 10.19, 20.1], [3.96, 3.7, 20.78], [1.97, 8.34, 21.42], [0.65, 6.48, 21.43], [3.32, 0.92, 21.44], [1.99, 2.78, 21.44], [0.01, 9.26, 22.08], [1.99, 4.64, 22.76], [0.01, 0.0, 23.41], [1.33, 1.86, 23.41], [2.64, 7.42, 23.42], [3.96, 5.56, 23.43], [1.98, 10.19, 24.07], [3.96, 3.7, 24.75], [1.97, 8.34, 25.39], [0.65, 6.48, 25.4], [3.32, 0.92, 25.41], [1.99, 2.78, 25.41], [7.74, 9.06, 26.59], [1.93, 4.65, 26.73], [0.27, 0.1, 27.29], [2.11, 2.23, 27.62], [1.97, 8.27, 27.67], [3.9, 5.51, 27.41], [2.43, 10.85, 27.46], [4.2, 3.63, 28.75], [2.08, 7.66, 29.82], [0.04, 7.23, 28.95], [4.08, 1.0, 29.0], [2.26, 2.95, 29.73], [0.31, 9.74, 29.05], [0.02, 10.99, 31.14], [1.9, 0.74, 30.18], [1.51, 9.33, 31.21], [5.06, 4.65, 7.92], [6.44, 6.88, 8.24], [7.08, 5.2, 7.1], [7.01, 4.66, 9.38], [5.72, 8.56, 9.39], [4.48, 6.67, 9.91], [7.58, 1.92, 10.04], [5.64, 2.6, 9.28], [3.75, 9.27, 10.21], [5.02, 4.15, 10.74], [3.87, 0.06, 11.42], [5.51, 1.72, 11.59], [6.27, 7.59, 11.4], [7.45, 5.53, 11.62], [5.85, 10.22, 12.16], [0.03, 3.75, 13.02], [5.94, 8.34, 13.49], [4.62, 6.48, 13.49], [7.28, 0.92, 13.5], [5.96, 2.78, 13.51], [3.97, 9.26, 14.15], [5.96, 4.64, 14.83], [3.98, 0.0, 15.47], [5.3, 1.86, 15.47], [6.6, 7.42, 15.49], [7.93, 5.56, 15.49], [5.95, 10.19, 16.13], [7.93, 3.7, 16.81], [5.94, 8.34, 17.45], [4.62, 6.48, 17.46], [7.28, 0.92, 17.47], [5.96, 2.78, 17.47], [3.97, 9.26, 18.12], [5.96, 4.64, 18.8], [3.98, 0.0, 19.44], [5.3, 1.86, 19.44], [6.6, 7.42, 19.45], [7.93, 5.56, 19.46], [5.95, 10.19, 20.1], [7.93, 3.7, 20.78], [5.94, 8.34, 21.42], [4.62, 6.48, 21.43], [7.28, 0.92, 21.44], [5.96, 2.78, 21.44], [3.97, 9.26, 22.08], [5.96, 4.64, 22.76], [3.98, 0.0, 23.41], [5.3, 1.86, 23.41], [6.6, 7.42, 23.42], [7.93, 5.56, 23.43], [5.95, 10.19, 24.07], [7.93, 3.7, 24.75], [5.94, 8.34, 25.39], [4.62, 6.48, 25.4], [7.28, 0.92, 25.41], [5.96, 2.78, 25.41], [3.94, 8.9, 26.36], [5.87, 4.6, 26.79], [4.63, 11.12, 27.07], [5.87, 2.08, 27.54], [6.19, 7.09, 27.29], [7.89, 5.51, 27.42], [5.61, 9.38, 28.18], [0.4, 3.78, 28.84], [6.01, 7.91, 29.83], [4.1, 7.28, 28.76], [7.44, 1.11, 29.23], [6.28, 3.09, 29.53], [3.32, 9.6, 29.47], [3.96, 11.07, 31.05], [5.53, 1.57, 30.95], [5.94, 10.15, 30.51], [1.34, 7.44, 48.65], [6.63, 9.29, 48.9], [5.31, 7.45, 46.74], [0.01, 5.59, 46.61], [1.33, 7.45, 44.4], [6.62, 9.3, 44.4], [5.3, 7.45, 42.16], [0.01, 5.59, 42.16], [1.33, 7.45, 39.92], [6.62, 9.3, 39.92], [5.22, 7.42, 37.69], [0.01, 5.59, 37.74], [1.2, 7.19, 35.42], [6.53, 9.18, 35.45], [5.42, 7.44, 33.02], [0.04, 5.58, 32.95], [3.99, 0.03, 48.65], [1.34, 1.88, 48.9], [0.02, 0.03, 46.74], [2.66, 9.3, 46.61], [3.97, 0.04, 44.4], [1.33, 1.89, 44.4], [0.01, 0.04, 42.16], [2.65, 9.3, 42.16], [3.97, 0.04, 39.92], [1.33, 1.89, 39.92], [0.01, 0.02, 37.72], [2.61, 9.29, 37.69], [3.98, 0.04, 35.49], [1.43, 2.0, 35.49], [7.91, 0.08, 33.77], [2.57, 9.08, 33.57], [6.63, 3.74, 48.65], [3.98, 5.59, 48.9], [2.66, 3.74, 46.74], [5.3, 1.89, 46.61], [6.62, 3.74, 44.4], [3.97, 5.59, 44.4], [2.65, 3.74, 42.16], [5.3, 1.89, 42.16], [6.62, 3.74, 39.92], [3.97, 5.59, 39.92], [2.74, 3.76, 37.71], [5.35, 1.89, 37.67], [6.76, 3.97, 35.4], [3.99, 5.58, 35.32], [2.55, 3.7, 33.05], [5.38, 2.09, 33.5]], "relaxed_positions_A": [[1.09, 4.65, 7.92], [2.47, 6.88, 8.24], [3.11, 5.2, 7.1], [3.04, 4.66, 9.38], [1.76, 8.56, 9.39], [0.51, 6.67, 9.91], [3.61, 1.92, 10.04], [1.67, 2.6, 9.28], [7.72, 9.27, 10.21], [1.05, 4.15, 10.74], [7.84, 0.06, 11.42], [1.54, 1.72, 11.59], [2.3, 7.59, 11.4], [3.49, 5.53, 11.62], [1.88, 10.22, 12.16], [4.0, 3.75, 13.02], [1.97, 8.34, 13.49], [0.65, 6.48, 13.49], [3.32, 0.92, 13.5], [1.99, 2.78, 13.51], [0.01, 9.26, 14.15], [1.99, 4.64, 14.83], [0.01, 0.0, 15.47], [1.33, 1.86, 15.47], [2.64, 7.42, 15.49], [3.96, 5.56, 15.49], [1.98, 10.19, 16.13], [3.96, 3.7, 16.81], [1.97, 8.34, 17.45], [0.65, 6.48, 17.46], [3.32, 0.92, 17.47], [1.99, 2.78, 17.47], [0.01, 9.26, 18.12], [1.99, 4.64, 18.8], [0.01, 0.0, 19.44], [1.33, 1.86, 19.44], [2.64, 7.42, 19.45], [3.96, 5.56, 19.46], [1.98, 10.19, 20.1], [3.96, 3.7, 20.78], [1.97, 8.34, 21.42], [0.65, 6.48, 21.43], [3.32, 0.92, 21.44], [1.99, 2.78, 21.44], [0.01, 9.26, 22.08], [1.99, 4.64, 22.76], [0.01, 0.0, 23.41], [1.33, 1.86, 23.41], [2.64, 7.42, 23.42], [3.96, 5.56, 23.43], [1.98, 10.19, 24.07], [3.96, 3.7, 24.75], [1.97, 8.34, 25.39], [0.65, 6.48, 25.4], [3.32, 0.92, 25.41], [1.99, 2.78, 25.41], [7.78, 9.11, 26.53], [1.89, 4.63, 26.76], [0.29, 0.12, 27.3], [2.11, 2.2, 27.63], [1.98, 8.26, 27.7], [3.85, 5.53, 27.38], [2.45, 10.82, 27.46], [4.18, 3.64, 28.73], [2.14, 7.6, 29.84], [0.1, 7.17, 29.01], [4.04, 1.0, 28.98], [2.26, 2.95, 29.74], [0.2, 9.74, 29.02], [-0.01, 10.98, 31.13], [1.88, 0.73, 30.22], [1.47, 9.3, 31.13], [5.06, 4.65, 7.92], [6.44, 6.88, 8.24], [7.08, 5.2, 7.1], [7.01, 4.66, 9.38], [5.72, 8.56, 9.39], [4.48, 6.67, 9.91], [7.58, 1.92, 10.04], [5.64, 2.6, 9.28], [3.75, 9.27, 10.21], [5.02, 4.15, 10.74], [3.87, 0.06, 11.42], [5.51, 1.72, 11.59], [6.27, 7.59, 11.4], [7.45, 5.53, 11.62], [5.85, 10.22, 12.16], [0.03, 3.75, 13.02], [5.94, 8.34, 13.49], [4.62, 6.48, 13.49], [7.28, 0.92, 13.5], [5.96, 2.78, 13.51], [3.97, 9.26, 14.15], [5.96, 4.64, 14.83], [3.98, 0.0, 15.47], [5.3, 1.86, 15.47], [6.6, 7.42, 15.49], [7.93, 5.56, 15.49], [5.95, 10.19, 16.13], [7.93, 3.7, 16.81], [5.94, 8.34, 17.45], [4.62, 6.48, 17.46], [7.28, 0.92, 17.47], [5.96, 2.78, 17.47], [3.97, 9.26, 18.12], [5.96, 4.64, 18.8], [3.98, 0.0, 19.44], [5.3, 1.86, 19.44], [6.6, 7.42, 19.45], [7.93, 5.56, 19.46], [5.95, 10.19, 20.1], [7.93, 3.7, 20.78], [5.94, 8.34, 21.42], [4.62, 6.48, 21.43], [7.28, 0.92, 21.44], [5.96, 2.78, 21.44], [3.97, 9.26, 22.08], [5.96, 4.64, 22.76], [3.98, 0.0, 23.41], [5.3, 1.86, 23.41], [6.6, 7.42, 23.42], [7.93, 5.56, 23.43], [5.95, 10.19, 24.07], [7.93, 3.7, 24.75], [5.94, 8.34, 25.39], [4.62, 6.48, 25.4], [7.28, 0.92, 25.41], [5.96, 2.78, 25.41], [3.93, 8.94, 26.35], [5.82, 4.61, 26.81], [4.66, 11.12, 27.06], [5.83, 2.1, 27.57], [6.24, 7.13, 27.28], [7.85, 5.5, 27.4], [5.62, 9.4, 28.17], [0.41, 3.78, 28.82], [6.06, 7.93, 29.81], [4.16, 7.27, 28.76], [7.45, 1.16, 29.22], [6.28, 3.14, 29.54], [3.32, 9.6, 29.49], [3.94, 11.09, 31.06], [5.51, 1.58, 30.9], [5.91, 10.16, 30.51], [1.34, 7.44, 48.73], [6.63, 9.29, 48.98], [5.31, 7.44, 46.82], [0.01, 5.59, 46.69], [1.33, 7.44, 44.48], [6.62, 9.29, 44.48], [5.3, 7.44, 42.24], [0.01, 5.59, 42.24], [1.33, 7.44, 39.99], [6.62, 9.29, 39.99], [5.21, 7.42, 37.74], [0.0, 5.59, 37.79], [1.2, 7.2, 35.45], [6.52, 9.19, 35.51], [5.38, 7.44, 33.08], [0.01, 5.59, 32.97], [3.99, 0.03, 48.73], [1.34, 1.88, 48.98], [0.02, 0.03, 46.82], [2.66, 9.29, 46.69], [3.98, 0.03, 44.48], [1.33, 1.88, 44.48], [0.01, 0.03, 42.24], [2.65, 9.29, 42.24], [3.98, 0.03, 39.99], [1.33, 1.88, 39.99], [0.01, 0.03, 37.76], [2.61, 9.29, 37.75], [3.96, 0.04, 35.48], [1.42, 2.0, 35.51], [7.91, 0.07, 33.77], [2.54, 9.07, 33.53], [6.63, 3.73, 48.73], [3.99, 5.58, 48.98], [2.66, 3.73, 46.82], [5.3, 1.88, 46.69], [6.62, 3.74, 44.48], [3.98, 5.59, 44.48], [2.65, 3.74, 42.24], [5.3, 1.88, 42.24], [6.62, 3.74, 39.99], [3.98, 5.59, 39.99], [2.74, 3.76, 37.75], [5.35, 1.89, 37.73], [6.74, 3.96, 35.43], [3.97, 5.58, 35.37], [2.55, 3.69, 33.0], [5.38, 2.09, 33.48]], "largest_force_eV_per_A": 0.041}, "notes_on_the_results": {"warnings": ["Cu₂S's bare levels, and so the dipole, are those of its partly filled plane, and may be far from a real surface's. So may the line-up, where the crystals hardly bond.", "The joined cell has rearranged, moving an atom of Cu in Cu₂S by 1.7 Å, and another search could end elsewhere.", "Alone, the slab of Cu₂S has rearranged, moving an atom of Cu by 1.9 Å. Its bare levels are that slab's, and the work is measured against it."]}, "run_times": ["structure search with the learned potential PET-MAD and D3 (192 atoms): 640 s on 16 vCPUs (AMD EPYC).", "r²SCAN+rVV10 potentials and edges of a bulk crystal in our DFT code, 2 runs (2 to 12 atoms): 7 to 11 s each on 16 vCPUs (Intel Xeon).", "HSE06 band edges of a bulk crystal in our DFT code, 2 runs (2 to 12 atoms): 5 to 13 s each on 16 vCPUs (AMD EPYC).", "r²SCAN+rVV10 relaxation of a slab in our DFT code, 3 runs (48 to 192 atoms): 81 to 1,047 s each on 16 vCPUs (Intel Xeon).", "r²SCAN+rVV10 single point of a slab in our DFT code, 3 runs (48 to 192 atoms): 29 to 452 s each on 16 vCPUs (Intel Xeon)."]}